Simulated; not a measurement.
{"series": "Core-level shifts of Ca in bixbyite Y₂O₃", "what_changes": "its site, its partner and the charge", "about": "These values are gathered from the members' own records, and the series may have further members that aren't given here. A pair of members is compared in the methods that have both. The methods disagree on it if two put it in opposite orders, each by more than any stated margin, and it's otherwise too close to tell if one is within that margin. Signs are counted likewise. A percentage is null where the mean size is within the margin. Agreement between methods doesn't show that they're right.", "quantities": [{"quantity": "its Ca 2p shift, against the line of Ca_Y(-1) in the same crystal, in eV", "methods_and_checks": ["Each is a ΔSCF shift in VASP, with a whole core hole, on r²SCAN's structure in a cell of 160 sites, and is positive for a higher binding energy. A small v is a vacancy. This method missed its lab check: r²SCAN's shifts of hosts' atoms were a mean 56% off those measured for the same bonds at surfaces, at interfaces and in films, mostly too large at charged defects and too small at neutral ones, and its shifts of guests were 89% off. That of Si–H in silicon had the wrong sign, and no metal's line was checked."], "members": [{"member": "Al_Y–Ca_Y(-1)", "note": "The Ca has 6 O at 2.28 to 2.57 Å. The site of Y that holds Al is of kind 2 of 2, which has 6 O at 2.25 to 2.33 Å in the perfect crystal. The site of Y that holds Ca is of kind 2 of 2, which has 6 O at 2.25 to 2.33 Å in the perfect crystal.", "r²SCAN": 0.23, "HSE06": 0.25, "PBEsol": 0.2}, {"member": "Ca_Y–F_O(0)", "note": "The Ca has 5 O at 2.29 to 2.36 Å and 1 F at 2.43 Å. The site of Y that holds Ca is of kind 1 of 2, which has 6 O at 2.28 Å in the perfect crystal.", "r²SCAN": 0.49, "HSE06": 0.52, "PBEsol": 0.47}, {"member": "Ca_Y–Ge_Y(0)", "note": "The Ca has 6 O at 2.27 to 2.62 Å. The site of Y that holds Ge is of kind 2 of 2, which has 6 O at 2.25 to 2.33 Å in the perfect crystal. The site of Y that holds Ca is of kind 2 of 2, which has 6 O at 2.25 to 2.33 Å in the perfect crystal.", "r²SCAN": 0.47, "HSE06": 0.5, "PBEsol": 0.45}, {"member": "Ca_Y–H_i(0)", "note": "The Ca has 6 O at 2.28 to 2.45 Å. The site of Y that holds Ca is of kind 1 of 2, which has 6 O at 2.28 Å in the perfect crystal.", "r²SCAN": 0.36, "HSE06": 0.38, "PBEsol": 0.34}, {"member": "Ca_Y–Hf_Y(0)", "note": "The Ca has 6 O at 2.35 to 2.46 Å. The site of Y that holds Hf is of kind 2 of 2, which has 6 O at 2.25 to 2.33 Å in the perfect crystal. The site of Y that holds Ca is of kind 1 of 2, which has 6 O at 2.28 Å in the perfect crystal.", "r²SCAN": 0.37, "HSE06": 0.38, "PBEsol": 0.36}, {"member": "Ca_Y–Si_Y(0)", "note": "The Ca has 6 O at 2.26 to 2.78 Å. The site of Y that holds Ca is of kind 2 of 2, which has 6 O at 2.25 to 2.33 Å in the perfect crystal. The site of Y that holds Si is of kind 2 of 2, which has 6 O at 2.25 to 2.33 Å in the perfect crystal.", "r²SCAN": 0.53, "HSE06": 0.56, "PBEsol": 0.49}, {"member": "Ca_Y–Zr_Y(0)", "note": "The Ca has 6 O at 2.35 to 2.46 Å. The site of Y that holds Ca is of kind 1 of 2, which has 6 O at 2.28 Å in the perfect crystal. The site of Y that holds Zr is of kind 2 of 2, which has 6 O at 2.25 to 2.33 Å in the perfect crystal.", "r²SCAN": 0.38, "HSE06": 0.39, "PBEsol": 0.36}, {"member": "Ca_Y–v_O(+1)", "note": "The Ca has 5 O at 2.22 to 2.34 Å. The site of Y that holds Ca is of kind 1 of 2, which has 6 O at 2.28 Å in the perfect crystal.", "r²SCAN": 0.68, "HSE06": 0.75, "PBEsol": 0.66}, {"member": "Ca_Y–v_O(-1)", "note": "The Ca has 5 O at 2.33 to 2.37 Å. The site of Y that holds Ca is of kind 1 of 2, which has 6 O at 2.28 Å in the perfect crystal.", "r²SCAN": -0.47, "HSE06": -0.48, "PBEsol": -0.37}], "agreement": {"margin": 0.1, "all methods": {"on_each_member's_sign": {"agree": 9, "disagree": 0}, "on_each_pair's_order": {"agree": 28, "disagree": 0, "too_close_to_tell": 8}}, "HSE06 against r²SCAN": {"on_each_member's_sign": {"agree": 9, "disagree": 0}, "on_each_pair's_order": {"agree": 28, "disagree": 0, "too_close_to_tell": 8}, "mean_difference": 0.0233, "mean_absolute_difference_as_percent_of_the_mean_size": 5.8, "mean_absolute_difference_in_changes_between_members_as_percent_of_their_mean_size": 7.3}, "PBEsol against r²SCAN": {"on_each_member's_sign": {"agree": 9, "disagree": 0}, "on_each_pair's_order": {"agree": 28, "disagree": 0, "too_close_to_tell": 8}, "mean_difference": -0.00889, "mean_absolute_difference_as_percent_of_the_mean_size": 7.0, "mean_absolute_difference_in_changes_between_members_as_percent_of_their_mean_size": 10.6}}}]}